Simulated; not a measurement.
{"series": "Reactions of Si(CH3)3(N(CH3)2) in the gas: abstraction at C–H", "what_changes": "the other molecule", "about": "These values are gathered from the members' own records, and the series may have further members that aren't given here. A pair of members is compared in the methods that have both. The methods disagree on it if two put it in opposite orders, each by more than any stated margin, and it's otherwise too close to tell if one is within that margin. Signs are counted likewise. A percentage is null where the mean size is within the margin. Agreement between methods doesn't show that they're right.", "quantities": [{"quantity": "the reaction's enthalpy at 298 K, in kJ/mol", "methods_and_checks": ["Single points in def2-TZVPD in PySCF, on ωB97X-D3(BJ) structures (or in a few cases ωB97X-V's) that the learned potential OrbMol-v2 proposed, with harmonic thermal terms. Each is one reaction of free molecules in the gas, which was listed by rule, and the pair may react faster in another way. Against measurements on small molecules, ωB97M-V missed three of our five marks. Its reaction enthalpies are off by 7 kJ/mol on average (8%) in 27 cases with no transition metal, which passed, and by 20 (24%) in 14 with one, which missed. Its 16 rates of abstraction are off threefold on average, which passed. Its 12 other rates are off twentyfold, and their changes between like cases by 106%, which missed. The worst are its only two of transition metals: Ti(NMe2)4 with NH3 is ten million times too slow, for no known reason, and Fe(CO)4 with H2, which changes spin, 20,000 times too fast. Its 20 activation energies are off by 7 kJ/mol (42%), which missed. In that order CCSD(T), which lacks that Ti case, is off by 6%, 16%, elevenfold, eightfold and 21%. Four more cases have no calculated rate. Nearly all the rates are of silanes and germanes, and none is of Mo, W, Ru, Rh or Ir, nor of an exchange between centres, a silylation, an addition to an oxo or a transfer of O."], "members": [{"member": "Si(CH3)3(N(CH3)2) + Br → Si(CH2)(CH3)2(N(CH3)2) + HBr", "ωB97M-V": 65.5, "PW6B95-D3(BJ)": 58.4, "PBE0-D3(BJ)": 52.5, "r²SCAN-D4": 38.3}, {"member": "Si(CH3)3(N(CH3)2) + Br → Si(CH3)3(N(CH2)(CH3)) + HBr", "ωB97M-V": 19.0, "PW6B95-D3(BJ)": 10.0, "PBE0-D3(BJ)": 7.0, "r²SCAN-D4": -4.4}, {"member": "Si(CH3)3(N(CH3)2) + CF3 → Si(CH2)(CH3)2(N(CH3)2) + CHF3", "ωB97M-V": -21.5, "PW6B95-D3(BJ)": -15.6, "PBE0-D3(BJ)": -15.1, "r²SCAN-D4": -17.2}, {"member": "Si(CH3)3(N(CH3)2) + CF3 → Si(CH3)3(N(CH2)(CH3)) + CHF3", "ωB97M-V": -68.0, "PW6B95-D3(BJ)": -64.0, "PBE0-D3(BJ)": -60.5, "r²SCAN-D4": -59.9}, {"member": "Si(CH3)3(N(CH3)2) + CH3 → Si(CH2)(CH3)2(N(CH3)2) + CH4", "ωB97M-V": -15.1, "PW6B95-D3(BJ)": -19.2, "PBE0-D3(BJ)": -16.3, "r²SCAN-D4": -16.6}, {"member": "Si(CH3)3(N(CH3)2) + CH3 → Si(CH3)3(N(CH2)(CH3)) + CH4", "ωB97M-V": -61.6, "PW6B95-D3(BJ)": -67.6, "PBE0-D3(BJ)": -61.7, "r²SCAN-D4": -59.3}, {"member": "Si(CH3)3(N(CH3)2) + Cl → Si(CH2)(CH3)2(N(CH3)2) + HCl", "note": "Its own record has doubts.", "ωB97M-V": -7.5, "PW6B95-D3(BJ)": -8.7, "PBE0-D3(BJ)": -12.8, "r²SCAN-D4": -24.8}, {"member": "Si(CH3)3(N(CH3)2) + Cl → Si(CH3)3(N(CH2)(CH3)) + HCl", "ωB97M-V": -54.1, "PW6B95-D3(BJ)": -57.2, "PBE0-D3(BJ)": -58.3, "r²SCAN-D4": -67.5}, {"member": "Si(CH3)3(N(CH3)2) + F → Si(CH2)(CH3)2(N(CH3)2) + HF", "ωB97M-V": -136.9, "PW6B95-D3(BJ)": -138.4, "PBE0-D3(BJ)": -138.8, "r²SCAN-D4": -152.0}, {"member": "Si(CH3)3(N(CH3)2) + F → Si(CH3)3(N(CH2)(CH3)) + HF", "ωB97M-V": -183.4, "PW6B95-D3(BJ)": -186.9, "PBE0-D3(BJ)": -184.3, "r²SCAN-D4": -194.7}, {"member": "Si(CH3)3(N(CH3)2) + H → Si(CH2)(CH3)2(N(CH3)2) + H2", "ωB97M-V": -7.5, "PW6B95-D3(BJ)": -11.0, "PBE0-D3(BJ)": -5.2, "r²SCAN-D4": -25.5}, {"member": "Si(CH3)3(N(CH3)2) + H → Si(CH3)3(N(CH2)(CH3)) + H2", "ωB97M-V": -54.0, "PW6B95-D3(BJ)": -59.4, "PBE0-D3(BJ)": -50.6, "r²SCAN-D4": -68.2}, {"member": "Si(CH3)3(N(CH3)2) + NH2 → Si(CH2)(CH3)2(N(CH3)2) + NH3", "ωB97M-V": -23.4, "PW6B95-D3(BJ)": -24.3, "PBE0-D3(BJ)": -24.8, "r²SCAN-D4": -26.8}, {"member": "Si(CH3)3(N(CH3)2) + NH2 → Si(CH3)3(N(CH2)(CH3)) + NH3", "ωB97M-V": -69.9, "PW6B95-D3(BJ)": -72.7, "PBE0-D3(BJ)": -70.2, "r²SCAN-D4": -69.5}, {"member": "Si(CH3)3(N(CH3)2) + O → Si(CH2)(CH3)2(N(CH3)2) + OH (O as a triplet)", "ωB97M-V": -6.1, "PW6B95-D3(BJ)": -6.0, "PBE0-D3(BJ)": -12.7, "r²SCAN-D4": -31.6}, {"member": "Si(CH3)3(N(CH3)2) + O → Si(CH3)3(N(CH2)(CH3)) + OH (O as a triplet)", "note": "Its own record has doubts.", "ωB97M-V": -52.6, "PW6B95-D3(BJ)": -54.4, "PBE0-D3(BJ)": -58.1, "r²SCAN-D4": -74.3}, {"member": "Si(CH3)3(N(CH3)2) + OH → Si(CH2)(CH3)2(N(CH3)2) + H2O", "ωB97M-V": -66.0, "PW6B95-D3(BJ)": -66.4, "PBE0-D3(BJ)": -68.0, "r²SCAN-D4": -75.1}, {"member": "Si(CH3)3(N(CH3)2) + OH → Si(CH3)3(N(CH2)(CH3)) + H2O", "ωB97M-V": -112.5, "PW6B95-D3(BJ)": -114.8, "PBE0-D3(BJ)": -113.5, "r²SCAN-D4": -117.8}], "agreement": {"margin": 4.0, "all methods": {"on_each_member's_sign": {"agree": 17, "disagree": 1}, "on_each_pair's_order": {"agree": 121, "disagree": 17, "too_close_to_tell": 15}}, "PW6B95-D3(BJ) against ωB97M-V": {"on_each_member's_sign": {"agree": 18, "disagree": 0}, "on_each_pair's_order": {"agree": 140, "disagree": 0, "too_close_to_tell": 13}, "mean_difference": -2.37, "mean_absolute_difference_as_percent_of_the_mean_size": 6.1, "mean_absolute_difference_in_changes_between_members_as_percent_of_their_mean_size": 6.2}, "PBE0-D3(BJ) against ωB97M-V": {"on_each_member's_sign": {"agree": 18, "disagree": 0}, "on_each_pair's_order": {"agree": 133, "disagree": 0, "too_close_to_tell": 20}, "mean_difference": -1.99, "mean_absolute_difference_as_percent_of_the_mean_size": 7.3, "mean_absolute_difference_in_changes_between_members_as_percent_of_their_mean_size": 9.4}, "r²SCAN-D4 against ωB97M-V": {"on_each_member's_sign": {"agree": 17, "disagree": 1}, "on_each_pair's_order": {"agree": 122, "disagree": 14, "too_close_to_tell": 17}, "mean_difference": -10.6, "mean_absolute_difference_as_percent_of_the_mean_size": 21.6, "mean_absolute_difference_in_changes_between_members_as_percent_of_their_mean_size": 19.7}}}, {"quantity": "the enthalpy of the fastest path's highest saddle over the free reactants at 298 K, in kJ/mol", "methods_and_checks": ["Single points in def2-TZVPD in PySCF, on ωB97X-D3(BJ) structures (or in a few cases ωB97X-V's) that the learned potential OrbMol-v2 proposed, with harmonic thermal terms. Each is one reaction of free molecules in the gas, which was listed by rule, and the pair may react faster in another way. Against measurements on small molecules, ωB97M-V missed three of our five marks. Its reaction enthalpies are off by 7 kJ/mol on average (8%) in 27 cases with no transition metal, which passed, and by 20 (24%) in 14 with one, which missed. Its 16 rates of abstraction are off threefold on average, which passed. Its 12 other rates are off twentyfold, and their changes between like cases by 106%, which missed. The worst are its only two of transition metals: Ti(NMe2)4 with NH3 is ten million times too slow, for no known reason, and Fe(CO)4 with H2, which changes spin, 20,000 times too fast. Its 20 activation energies are off by 7 kJ/mol (42%), which missed. In that order CCSD(T), which lacks that Ti case, is off by 6%, 16%, elevenfold, eightfold and 21%. Four more cases have no calculated rate. Nearly all the rates are of silanes and germanes, and none is of Mo, W, Ru, Rh or Ir, nor of an exchange between centres, a silylation, an addition to an oxo or a transfer of O."], "members": [{"member": "Si(CH3)3(N(CH3)2) + CF3 → Si(CH2)(CH3)2(N(CH3)2) + CHF3", "ωB97M-V": 29.9, "PW6B95-D3(BJ)": 27.1, "PBE0-D3(BJ)": 21.3, "r²SCAN-D4": 14.8}, {"member": "Si(CH3)3(N(CH3)2) + CF3 → Si(CH3)3(N(CH2)(CH3)) + CHF3", "ωB97M-V": 6.8, "PW6B95-D3(BJ)": -0.9, "PBE0-D3(BJ)": -4.2, "r²SCAN-D4": -11.5}, {"member": "Si(CH3)3(N(CH3)2) + CH3 → Si(CH2)(CH3)2(N(CH3)2) + CH4", "ωB97M-V": 50.2, "PW6B95-D3(BJ)": 39.6, "PBE0-D3(BJ)": 34.8, "r²SCAN-D4": 34.6}, {"member": "Si(CH3)3(N(CH3)2) + CH3 → Si(CH3)3(N(CH2)(CH3)) + CH4", "ωB97M-V": 33.4, "PW6B95-D3(BJ)": 20.8, "PBE0-D3(BJ)": 16.2, "r²SCAN-D4": 15.3}, {"member": "Si(CH3)3(N(CH3)2) + Cl → Si(CH2)(CH3)2(N(CH3)2) + HCl", "note": "Its own record has doubts.", "ωB97M-V": -19.6, "PW6B95-D3(BJ)": -34.8, "PBE0-D3(BJ)": -45.2, "r²SCAN-D4": -64.1}, {"member": "Si(CH3)3(N(CH3)2) + H → Si(CH2)(CH3)2(N(CH3)2) + H2", "ωB97M-V": 35.0, "PW6B95-D3(BJ)": 25.7, "PBE0-D3(BJ)": 22.0, "r²SCAN-D4": 4.6}, {"member": "Si(CH3)3(N(CH3)2) + H → Si(CH3)3(N(CH2)(CH3)) + H2", "ωB97M-V": 9.7, "PW6B95-D3(BJ)": -1.2, "PBE0-D3(BJ)": -5.3, "r²SCAN-D4": -22.3}, {"member": "Si(CH3)3(N(CH3)2) + NH2 → Si(CH2)(CH3)2(N(CH3)2) + NH3", "ωB97M-V": 31.3, "PW6B95-D3(BJ)": 21.3, "PBE0-D3(BJ)": 14.0, "r²SCAN-D4": 6.1}, {"member": "Si(CH3)3(N(CH3)2) + NH2 → Si(CH3)3(N(CH2)(CH3)) + NH3", "ωB97M-V": 10.1, "PW6B95-D3(BJ)": -3.1, "PBE0-D3(BJ)": -9.3, "r²SCAN-D4": -18.4}, {"member": "Si(CH3)3(N(CH3)2) + O → Si(CH2)(CH3)2(N(CH3)2) + OH (O as a triplet)", "ωB97M-V": 13.2, "PW6B95-D3(BJ)": 1.0, "PBE0-D3(BJ)": -7.4, "r²SCAN-D4": -33.3}, {"member": "Si(CH3)3(N(CH3)2) + O → Si(CH3)3(N(CH2)(CH3)) + OH (O as a triplet)", "note": "Its own record has doubts.", "ωB97M-V": -8.3, "PW6B95-D3(BJ)": -21.2, "PBE0-D3(BJ)": -21.9, "r²SCAN-D4": -43.2}, {"member": "Si(CH3)3(N(CH3)2) + OH → Si(CH2)(CH3)2(N(CH3)2) + H2O", "ωB97M-V": -7.3, "PW6B95-D3(BJ)": -15.0, "PBE0-D3(BJ)": -21.8, "r²SCAN-D4": -33.7}], "agreement": {"margin": 4.0, "all methods": {"on_each_member's_sign": {"agree": 8, "disagree": 4}, "on_each_pair's_order": {"agree": 52, "disagree": 4, "too_close_to_tell": 10}}, "PW6B95-D3(BJ) against ωB97M-V": {"on_each_member's_sign": {"agree": 8, "disagree": 0, "too_close_to_tell": 4}, "on_each_pair's_order": {"agree": 53, "disagree": 0, "too_close_to_tell": 13}, "mean_difference": -10.4, "mean_absolute_difference_as_percent_of_the_mean_size": 49.1, "mean_absolute_difference_in_changes_between_members_as_percent_of_their_mean_size": 15.1}, "PBE0-D3(BJ) against ωB97M-V": {"on_each_member's_sign": {"agree": 8, "disagree": 4}, "on_each_pair's_order": {"agree": 53, "disagree": 0, "too_close_to_tell": 13}, "mean_difference": -15.9, "mean_absolute_difference_as_percent_of_the_mean_size": 75.0, "mean_absolute_difference_in_changes_between_members_as_percent_of_their_mean_size": 21.2}, "r²SCAN-D4 against ωB97M-V": {"on_each_member's_sign": {"agree": 8, "disagree": 4}, "on_each_pair's_order": {"agree": 52, "disagree": 2, "too_close_to_tell": 12}, "mean_difference": -28.0, "mean_absolute_difference_as_percent_of_the_mean_size": 131.7, "mean_absolute_difference_in_changes_between_members_as_percent_of_their_mean_size": 49.7}}}]}